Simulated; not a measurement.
{"series": "Pairs of C on a site of Si with a defect between the sites in 4H-SiC, at the charge 0", "what_changes": "the partner", "about": "These values are gathered from the members' own records, and the series may have further members that aren't given here. A pair of members is compared in the methods that have both. The methods disagree on it if two put it in opposite orders, each by more than any stated margin, and it's otherwise too close to tell if one is within that margin. Signs are counted likewise. A percentage is null where the mean size is within the margin. Agreement between methods doesn't show that they're right.", "quantities": [{"quantity": "the relaxation volume, in Å³", "methods_and_checks": ["Plane-wave PAW DFT, from supercells' stresses, with each method on its own lattice. Against measurements, and as a share of their mean size, HSE06 missed the volumes of 12 dopants in Si, Ge, GaAs and diamond by 20% on average, the pressure shifts of 16 levels in Si, Ge, GaAs and InP by 19%, and the traceless dipoles of 6 defects in Si and diamond by 26%, with every clear sign right. Most of those levels' shifts are largely the band's own. No other host was checked, and so no oxide or nitride."], "members": [{"member": "an interstitial C", "HSE06": 1.1, "DD-r²SCAN": 1.4, "r²SCAN": 1.5}, {"member": "an interstitial H", "HSE06": -2.9, "DD-r²SCAN": -2.7, "r²SCAN": -2.7}, {"member": "an interstitial O", "HSE06": -1.0, "DD-r²SCAN": -0.7, "r²SCAN": -0.5}], "agreement": {"margin": 0.7, "all methods": {"on_each_member's_sign": {"agree": 2, "disagree": 0, "too_close_to_tell": 1}, "on_each_pair's_order": {"agree": 3, "disagree": 0}}, "DD-r²SCAN against HSE06": {"on_each_member's_sign": {"agree": 2, "disagree": 0, "too_close_to_tell": 1}, "on_each_pair's_order": {"agree": 3, "disagree": 0}, "mean_difference": 0.267, "mean_absolute_difference_as_percent_of_the_mean_size": 16.0, "mean_absolute_difference_in_changes_between_members_as_percent_of_their_mean_size": 2.5}, "r²SCAN against HSE06": {"on_each_member's_sign": {"agree": 2, "disagree": 0, "too_close_to_tell": 1}, "on_each_pair's_order": {"agree": 3, "disagree": 0}, "mean_difference": 0.367, "mean_absolute_difference_as_percent_of_the_mean_size": 22.0, "mean_absolute_difference_in_changes_between_members_as_percent_of_their_mean_size": 7.5}}}]}